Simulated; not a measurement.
{"reaction": "GeHF3 + HF → GeF4 + H2", "what": "Protolysis in the gas: the F of HF takes the place of H on Ge, and that leaves with its H.", "about": "One reaction of two uncharged molecules in the gas. The first is a precursor for atomic layer or chemical vapour deposition, a fragment of one or the product of its earlier exchanges, and the other a co-reactant, etchant, by-product or radical that it may meet. Such reactions run where doses overlap, and are only analogues of those on a surface. The reaction was listed by rule, so the same pair may react faster in another way, and its molecules may never have been made. Each is taken as a monomer, though some, such as BH3 and many of Al's, dimerise. Formulas show which atoms are joined, and no multiple bonds.", "method": {"program": "PySCF 2.15.1, in Gaussian basis sets with density fitting. Elements beyond Kr have scalar-relativistic core potentials, and lighter ones no relativity.", "search": "The learned potential OrbMol-v2 searched each molecule's shapes, conformers and spins. It sought the path from random guesses with the bonds half made, and by drawing the free molecules together, and followed each saddle down on both sides. Isomers of one complex are taken to interconvert freely.", "structures": "The lowest few forms of each molecule and the lowest path's saddles were relaxed in ωB97X-D3(BJ), in def2-TZVP with def2-SVP on C and H. So were that path's intermediates, and the reactants' complex and the deepest one where the potential binds them by over 34 kJ/mol, in one whole spin. That functional also gave the harmonic vibrations (by finite differences), the dipoles, the Mayer bond orders and the Hirshfeld charges, whose free atoms are spherical, spin-restricted Hartree–Fock ones.", "energies": "Single points on those structures in def2-TZVPD, with no counterpoise correction. ωB97M-V is the main method, and each molecule has the spin that is lowest in it. Open shells are unrestricted, and so is a singlet saddle, pair's complex or molecule with a partly filled d shell, where ωB97X-D3(BJ) finds that lower. Those states were tested for stability only in that functional, from which the others start. The d⁰ molecules of Cr, Ru and Os were tested too, unless a doubt says otherwise, but are taken as open shells only where all four functionals prefer that by 8 kJ/mol or more, since exact exchange favours it. Other singlet molecules are restricted and untested. r²SCAN has no exact exchange, and usually puts barriers too low. Spin–orbit coupling is left out, but for the levels of free O, OH and halogen atoms, which are from separate first-order PBE0 runs in our DFT code.", "CCSD(T)": "On restricted Hartree–Fock orbitals with a frozen core, in def2-TZVPP, plus MP2's change on going to def2-QZVPP. It isn't extrapolated to a complete basis. Transition metals' outer s and p shells, and the d shells of Ga to Br and In to I, are correlated in these valence bases with no counterpoise correction, which overbinds their saddles and complexes (by up to 26 kJ/mol, or 39%, in a few tests in MP2).", "thermal_terms": "Ideal gases at 1 bar, of rigid rotors with unscaled harmonic vibrations, each in one conformer. The entropy of modes under about 100 cm⁻¹ is damped by Grimme's formula. All the methods share these terms.", "rates": "Transition-state theory from the free reactants over each saddle, with Eckart's tunnelling. That is in series with their meeting, as hard spheres 5 Å across, and with the products' parting, by detailed balance with such a meeting (or for a single product, with its falling apart at kT/h). They're forward rates, in the limit of high pressure, with any complex in a steady state. An error of 10 kJ/mol changes one eightfold at 300 °C. The shared entropies' error can be tenfold too, and isn't in the spread."}, "known_errors": ["Against measurements on small molecules, ωB97M-V missed three of our five marks. Its reaction enthalpies are off by 7 kJ/mol on average (8%) in 27 cases with no transition metal, which passed, and by 20 (24%) in 14 with one, which missed. Its 16 rates of abstraction are off threefold on average, which passed. Its 12 other rates are off twentyfold, and their changes between like cases by 106%, which missed. The worst are its only two of transition metals: Ti(NMe2)4 with NH3 is ten million times too slow, for no known reason, and Fe(CO)4 with H2, which changes spin, 20,000 times too fast. Its 20 activation energies are off by 7 kJ/mol (42%), which missed. In that order CCSD(T), which lacks that Ti case, is off by 6%, 16%, elevenfold, eightfold and 21%. Four more cases have no calculated rate. Nearly all the rates are of silanes and germanes, and none is of Mo, W, Ru, Rh or Ir, nor of an exchange between centres, a silylation, an addition to an oxo or a transfer of O.", "In 47 random cases with a rate, most of them small, a separate search from other random starts gave one over ten times higher in 1 (2%), by 300,000 times, and over ten times lower in 2.", "DFT refines only the potential's lowest saddle for a stage, unless that fails. "], "molecules": {"GeHF3": {"spin": "singlet", "reacting_bonds": ["Ge–H 1.52 Å, order 0.94"], "charges_e": ["Ge +0.66"], "dipole_D": 2.47, "symmetry_number": 3}, "HF": {"spin": "singlet", "reacting_bonds": ["H–F 0.93 Å, order 0.97"], "dipole_D": 1.9, "symmetry_number": 1}, "GeF4": {"spin": "singlet", "reacting_bonds": ["Ge–F 1.70 Å, order 1.07"], "charges_e": ["Ge +0.77"], "dipole_D": 0.0, "symmetry_number": 12}, "H2": {"spin": "singlet", "reacting_bonds": ["H–H 0.76 Å, order 1.00"], "dipole_D": 0.0, "symmetry_number": 2}}, "reaction_enthalpy_at_298_K_kJ_mol": {"ωB97M-V": -32.5, "PW6B95-D3(BJ)": -32.6, "PBE0-D3(BJ)": -27.0, "r²SCAN-D4": -42.8, "CCSD(T)": -34.4, "range": "15.8 kJ/mol, 47% of their mean size", "signs": "agree"}, "of_which_zero_point_kJ_mol": -12.4, "reaction_entropy_at_298_K_J_mol_K": -34.5, "ωB97M-V_reaction_free_energy_at_1_bar_kJ_mol": {"100 °C": -19.6, "200 °C": -16.5, "300 °C": -13.5, "400 °C": -10.7}, "paths": [{"whole_spin": "singlet", "tries": 192, "path": "The lowest found. A lower one may exist.", "stages": [{"saddle_between": "the reactants' complex and the products' complex, by descents in DFT", "imaginary_mode_cm-1": "1228i", "enthalpy_over_the_free_reactants_at_298_K_kJ_mol": {"ωB97M-V": 151.8, "PW6B95-D3(BJ)": 152.8, "PBE0-D3(BJ)": 146.3, "r²SCAN-D4": 128.7, "CCSD(T)": 163.2, "range": "34.5 kJ/mol, 23% of their mean size", "signs": "agree"}, "of_which_zero_point_kJ_mol": -2.4, "entropy_at_298_K_J_mol_K": -131.2, "parting": ["Ge–H 1.77 Å, order 0.48", "H–F 1.23 Å, order 0.34"], "forming": ["Ge–F 1.93 Å, order 0.58", "H–H 0.98 Å, order 0.45"], "other_bonds_between_the_two": ["Ge–H 1.86 Å, order 0.19"], "charge_on_the_first_reactants_atoms_e": 0.04, "structure_Å": "F 0.00 0.00 0.00; Ge -0.11 -0.40 -1.65; H 1.03 0.29 -2.81; F 0.90 -1.78 -1.75; F -1.60 -1.03 -2.17; F -0.62 1.40 -2.13; H 0.40 1.04 -2.70"}]}], "rates": {"°C": [100, 200, 300, 400], "log10_rate_constant_cm3_per_molecule_and_s": {"ωB97M-V": [-34.0, -29.6, -26.7, -24.6], "PW6B95-D3(BJ)": [-34.2, -29.7, -26.8, -24.7], "PBE0-D3(BJ)": [-33.3, -29.0, -26.2, -24.2], "r²SCAN-D4": [-30.8, -27.1, -24.6, -22.8], "CCSD(T)": [-35.6, -30.9, -27.7, -25.5], "range": [4.8, 3.8, 3.1, 2.7]}, "ωB97M-V_log10_chance_per_collision": [-24.8, -20.4, -17.5, -15.4], "ωB97M-V_limited_at_300_°C_by": "a saddle", "ωB97M-V_tunnelling_factor_at_the_highest_saddle": [3.2, 1.9, 1.5, 1.4]}, "run_times": ["search over shapes, conformers and spins, with the learned potential OrbMol-v2, 4 runs (2 to 5 atoms): 12 to 13 s each on 4 vCPUs (AMD EPYC, Intel Xeon).", "ωB97X-D3(BJ) relaxations and vibrations, and single points in four functionals, in PySCF, 3 runs (2 to 5 atoms): 8 to 80 s each on 4 vCPUs (AMD EPYC).", "ωB97X-D3(BJ) relaxations and vibrations, and single points in four functionals, in PySCF (5 atoms): 150 s on 8 vCPUs (AMD EPYC).", "search for a reaction's path, with the learned potential OrbMol-v2, 2 runs (7 atoms): 132 to 207 s each on 16 vCPUs (AMD EPYC).", "ωB97X-D3(BJ) saddle search and vibrations, and single points in four functionals, in PySCF (7 atoms): 944 s on 8 vCPUs (Intel Xeon).", "CCSD(T) in a triple-zeta basis, and MP2 in that and a quadruple-zeta one, in PySCF, 3 runs (5 to 7 atoms): 130 to 428 s each on 8 vCPUs (AMD EPYC).", "CCSD(T) in a triple-zeta basis, and MP2 in that and a quadruple-zeta one, in PySCF, 2 runs (2 atoms): 4 s each on 4 vCPUs (AMD EPYC)."]}